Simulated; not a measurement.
{"property": "nucleation of a metal on a surface: a small cluster, flat against heaped", "metal": "Mo", "atoms": 5, "substrate": "bare monoclinic HfO₂(-111)", "series": ["Mo clusters on bare monoclinic HfO₂(-111), by the number of atoms", "Clusters of 5 atoms on bare monoclinic HfO₂(-111), by the metal", "Clusters of 5 Mo atoms, by the substrate"], "slab": "The slab was cut from the bulk crystal, with 3 trilayers, of which the lowest is held. Its back is bare and relaxed. Its cell has 108 atoms.", "method": "Plane-wave PAW DFT, with a dipole correction, a 2×2 k-mesh and 0.03 eV of Gaussian smearing, from which the energies are extrapolated to none. r²SCAN+rVV10 (cutoff 570 eV) chose the structures. PBEsol (510 eV) and rev-vdW-DF2 (510 eV) relaxed those again wherever they give a value, with no wider search. All are on r²SCAN+rVV10's lattice. In the DFT code each final energy had a search for lower electronic states with collinear spins, which doesn't try every magnetic order. There is no spin–orbit, zero-point or thermal term, and no vibrations were calculated. The free atom is in each method's lowest state, which needn't be the real atom's.", "search": "The learned potentials PET-MAD-S v1.6.0 and PET-OMat-S v1.0.0 (with D3) and a third one relaxed 470 random, grown and altered starts, and any that split or came within 4.3 Å of its periodic image was dropped. r²SCAN+rVV10 at 450 eV on a 1×1 k-mesh shifted off Γ began to relax 25 of their low structures, and went on with 9, of which 3 had the full settings. A potential also chose some of the relaxations' steps, but every structure here ends on DFT's own forces (at most 0.06 eV/Å, or 0.08 in the other relaxed methods).", "definitions": "A cluster is heaped if an atom sits on top of others, or stands over 1.2 Å above one and clearly further from the slab, so an upright one counts. Any other is called flat, and can be tilted, puckered or even three-dimensional. Either may be a saddle. One under which a bond of the slab has parted counts apart, as reacted. Reactions, alloying and defects weren't searched for. But for their difference, the energies are of the lower of flat and heaped, and a positive binding is a gain.", "known_errors": "This method missed our own marks against measurements. In r²SCAN+rVV10, dimers' binding on metals had a median error of 47% (0.09 eV; always guessing the measured median gives 34%), too strong in 6 of 14, with the right sign in 10 of 11 changes over 0.1 eV. Lone atoms' binding, nearly all on metals, had a median error of 26% (0.53 eV; always guessing the measured median gives 15%), too strong in 21 of 26, with the right sign in 48 of 62 changes over 0.1 eV. Whether the flat cluster of six is the lower gave the observed wetting in 50 of 59 pairs, and wrongly said 'wets' in 9 and 'does not wet' in 0, while guessing that metals alone are wetted gets 50. No nitride, silica or passivated face was among these. A search of twice the effort from another seed, on 25 random pairs of this sort, ended over 0.1 eV lower for 8 of 129 structures and as much higher for 1 (by at most 1.2 eV, or 11% of that one's binding against free atoms). It found 6 forms that the first hadn't, and missed 3. With a denser mesh (and a metal one layer thicker) or a wider sheet, the binding per atom of 12 clusters of four against free atoms moved by at most 0.09 eV (2%). Heaped less flat moved by at most 0.11 eV (10% of its mean size), but for one case whose new search missed the lowest heap, by 2.0 eV.", "doubts": ["Some of these results are doubtful; see the notes after them."], "energies_eV": {"heaped less flat, for the whole cluster (positive if flat is lower)": {"r²SCAN+rVV10": -0.8, "PBEsol": -0.93, "rev-vdW-DF2": -0.79}, "binding per atom, against lone adatoms": {"r²SCAN+rVV10": 2.36, "PBEsol": 3.23, "rev-vdW-DF2": 2.96}, "binding of the last atom, against a lone adatom": {"r²SCAN+rVV10": 2.93, "PBEsol": 3.8, "rev-vdW-DF2": 3.51}, "energy per atom over the bulk metal": {"r²SCAN+rVV10": 2.44, "PBEsol": 2.46, "rev-vdW-DF2": 2.37}, "binding per atom, against free atoms": {"r²SCAN+rVV10": 3.55, "PBEsol": 4.66, "rev-vdW-DF2": 4.39}, "binding against two clusters, of 3 and 2 atoms": {"r²SCAN+rVV10": 3.1, "PBEsol": 3.23, "rev-vdW-DF2": 2.99}}, "agreement_on_the_sign": {"heaped less flat, for the whole cluster (positive if flat is lower)": "all 3 methods agree", "binding per atom, against lone adatoms": "all 3 methods agree"}, "structures_in_r²SCAN+rVV10": {"surface_cell_ang": [[11.87, 0.0], [-4.94, 11.03]], "flat": {"shape": "planar", "raised_atoms": 0, "distances_between_neighbours_ang": [2.14, 2.17, 2.38, 2.58, 2.64, 2.72, 2.98], "each_atom's_nearest_in_the_slab_ang": ["O 2.07", "O 2.12", "O 2.13", "O 2.21", "O 2.14"], "heights_over_the_clean_slab's_highest_atom_but_H_ang": [1.35, 0.88, 1.44, 1.48, 1.28], "largest_move_of_a_slab_atom_but_H_ang": 0.65, "bader_charge_e": 0.81, "atoms'_Hirshfeld_moments_muB": [-1.1, 0.0, 0.9, 0.8, -0.6], "moment_of_the_cell_muB": 0.0, "highest_filled_and_lowest_empty_level_on_the_mesh_from_the_vacuum_eV": [-4.23, -3.36], "binding_within_the_cluster_lifted_off_and_frozen_eV": 8.85, "binding_of_that_frozen_cluster_to_the_slab_eV": 8.08, "distance_to_its_periodic_image_ang": 7.6, "atoms_from_its_middle_ang": ["Mo -0.72 -1.87 0.06", "Mo -0.38 0.79 -0.40", "Mo 1.86 1.95 0.15", "Mo -2.50 -0.67 0.19", "Mo 1.74 -0.20 0.00"], "nearest_slab_atoms_ang": ["O -0.91 -3.45 -1.27", "O -0.61 1.23 -2.47", "O 2.56 2.96 -1.59", "O 2.59 -1.07 -1.77", "O -3.75 -0.87 -1.62", "Hf 0.56 -0.60 -2.69", "O -0.46 3.63 -1.22", "Hf -2.63 0.70 -2.48", "Hf -2.60 -2.70 -2.21", "Hf 3.70 0.95 -2.08", "O -1.46 -1.18 -2.85", "Hf 0.70 2.88 -2.68"]}, "heaped": {"shape": "three-dimensional", "raised_atoms": 1, "distances_between_neighbours_ang": [2.25, 2.3, 2.33, 2.36, 2.58, 2.62, 2.8, 2.9, 3.09], "each_atom's_nearest_in_the_slab_ang": ["O 2.21, O 2.22", "Hf 4.18", "O 2.22, O 2.33", "O 2.24", "O 2.10"], "heights_over_the_clean_slab's_highest_atom_but_H_ang": [0.81, 2.79, 0.86, 1.37, 1.37], "largest_move_of_a_slab_atom_but_H_ang": 0.37, "bader_charge_e": 0.86, "atoms'_Hirshfeld_moments_muB": [-0.7, 0.3, 0.1, -0.3, 0.7], "moment_of_the_cell_muB": 0.0, "highest_filled_and_lowest_empty_level_on_the_mesh_from_the_vacuum_eV": [-3.96, -3.18], "binding_within_the_cluster_lifted_off_and_frozen_eV": 9.99, "binding_of_that_frozen_cluster_to_the_slab_eV": 7.74, "distance_to_its_periodic_image_ang": 9.0, "atoms_from_its_middle_ang": ["Mo -0.88 1.15 -0.63", "Mo -0.51 -0.47 1.35", "Mo -1.12 -1.64 -0.58", "Mo 1.28 -0.70 -0.07", "Mo 1.23 1.65 -0.07"], "nearest_slab_atoms_ang": ["O 1.97 2.79 -1.68", "O -1.21 1.00 -2.81", "O -1.14 3.23 -1.36", "O -1.62 -3.66 -1.36", "O 2.09 -1.40 -2.04", "O -2.00 -1.46 -2.72", "Hf 0.06 -0.83 -2.78", "Hf 0.14 2.61 -2.92", "Hf 3.13 0.65 -2.26", "Hf -3.19 0.31 -2.59", "Hf -3.28 -3.05 -2.41"]}}, "lone_adatom": {"binding_against_the_free_atom_eV": {"r²SCAN+rVV10": 1.18, "PBEsol": 1.43, "rev-vdW-DF2": 1.43}, "in_r²SCAN+rVV10": {"each_atom's_nearest_in_the_slab_ang": ["O 1.99"], "heights_over_the_clean_slab's_highest_atom_but_H_ang": [1.19], "largest_move_of_a_slab_atom_but_H_ang": 0.34, "bader_charge_e": 0.29, "atoms'_Hirshfeld_moments_muB": [3.8], "moment_of_the_cell_muB": 4.0, "highest_filled_and_lowest_empty_level_on_the_mesh_from_the_vacuum_eV": [-3.96, -2.76]}}, "free_atom's_unpaired_electrons": {"r²SCAN+rVV10": 6.0, "PBEsol": 6.0, "rev-vdW-DF2": 6.0, "HSE06+D3(BJ)": 6.0}, "bulk_metal_cohesive_energy_eV": {"r²SCAN+rVV10": 5.99, "PBEsol": 7.12, "rev-vdW-DF2": 6.76}, "clean_slab_in_r²SCAN+rVV10": {"band_edges_from_the_vacuum_on_a_2x2_mesh_through_Gamma_eV": [-6.84, -2.35]}, "other_runs": "Those of the lone adatom, the clean slab and the other references are in this pair's record of two atoms, and each smaller cluster's in its own.", "notes_on_the_results": {"doubts": ["With 1 Mo a reacted structure lies lower in r²SCAN+rVV10, so the intact ones that the energies use are only metastable.", "The program questioned the state or energy of the flat cluster of 4 in HSE06+D3(BJ) (dispersion_reference_change) and the heaped cluster of 4 in PBEsol (reoriented_spins)."]}, "run_times": ["relaxations with a learned potential, and not DFT, 5 runs (113 atoms): 1 to 27 s each on one shared H100.", "search for a cluster's structures on the learned potential PET-MAD-S v1.6.0 (113 atoms): 889 s on 8 vCPUs (AMD EPYC).", "search for a cluster's structures on the learned potential PET-OMat-S v1.0.0 (113 atoms): 724 s on 8 vCPUs (AMD EPYC).", "r²SCAN+rVV10 points of a first look at a cluster, in the DFT code, 13 runs (113 atoms): 438 to 1,814 s each on 8 vCPUs (AMD EPYC).", "r²SCAN+rVV10 points of a first look at a cluster (first steps chosen on PET-OMat-S v1.0.0, corrected to them), in the DFT code, 7 runs (113 atoms): 389 to 905 s each on 8 vCPUs (AMD EPYC).", "r²SCAN+rVV10 points of a first look at a cluster (first steps chosen on PET-MAD-S v1.6.0, corrected to them), in the DFT code, 5 runs (113 atoms): 526 to 1,028 s each on 8 vCPUs (AMD EPYC).", "r²SCAN+rVV10 points that relax a cluster, in the DFT code, 6 runs (113 atoms): 357 to 721 s each on 8 vCPUs (AMD EPYC).", "r²SCAN+rVV10 points that relax a cluster (first steps chosen on PET-OMat-S v1.0.0, corrected to them), in the DFT code, 2 runs (113 atoms): 1,380 to 1,445 s each on 8 vCPUs (AMD EPYC).", "r²SCAN+rVV10 points that relax a cluster (first steps chosen on PET-MAD-S v1.6.0, corrected to them), in the DFT code (113 atoms): 610 s on 8 vCPUs (AMD EPYC).", "r²SCAN+rVV10 points that relax a cluster, with the search for lower states, in the DFT code, 3 runs (113 atoms): 1,387 to 2,027 s each on 16 vCPUs (AMD EPYC).", "PBEsol points that relax a cluster, with the search for lower states, in the DFT code, 2 runs (113 atoms): 776 to 1,213 s each on 16 vCPUs (AMD EPYC).", "rev-vdW-DF2 points that relax a cluster, with the search for lower states, in the DFT code, 2 runs (113 atoms): 766 to 917 s each on 16 vCPUs (AMD EPYC).", "r²SCAN+rVV10 single points of a cluster lifted off its slab, with the search for lower states, in the DFT code, 2 runs (5 atoms): 309 to 651 s each on 8 vCPUs (AMD EPYC)."]}